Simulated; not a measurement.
{"series": "Adsorption of water and the alcohols, ROH, on fluorinated wurtzite ZnO(10-10), with 11.9 F per nm²", "what_changes": "the group R", "about": "These values are gathered from the members' own records, and the series may have further members that aren't given here. A pair of members is compared in the methods that have both. The methods disagree on it if two put it in opposite orders, each by more than any stated margin, and it's otherwise too close to tell if one is within that margin. Signs are counted likewise. A percentage is null where the mean size is within the margin. Agreement between methods doesn't show that they're right.", "quantities": [{"quantity": "adsorption energy, in eV", "methods_and_checks": ["Plane-wave PAW DFT, with one adsorbate in a periodic slab's cell. A learned potential proposed the poses, r²SCAN+rVV10 relaxed the best, and the other functionals took its lowest structure, which they relaxed again on metals and left as it was elsewhere, so another form may be lower in them. Each value is for the lowest structure found in which the adsorbate stays whole, counted from the clean slab and the free adsorbate, and is negative for binding. A member that reacted in every start, or in effect in its lowest structure, is missing. Reactions weren't searched for and no barrier was calculated, so a member with no remark on a lower product may be only metastable too. Members can also differ in their cell, as each one's coverage shows, and unlike surfaces in their slab's thickness and in how fully they're ended."], "members": [{"member": "H2O", "note": "0.7 per nm²; O bonded to the surface's Zn at 2.03 Å, hydrogen-bonded; counted from a metastable form of the clean slab; its class is unchecked against measurements", "r²SCAN+rVV10": -0.88, "rev-vdW-DF2": -0.7, "RPBE-D3": -0.66, "HSE06-D3": -0.73, "ωB97M-V": -0.75}, {"member": "MeOH", "note": "0.7 per nm²; O bonded to the surface's Zn at 2.02 Å, hydrogen-bonded; counted from a metastable form of the clean slab; its class is unchecked against measurements", "r²SCAN+rVV10": -1.05, "rev-vdW-DF2": -0.87, "RPBE-D3": -0.81, "HSE06-D3": -0.9, "ωB97M-V": -0.95}, {"member": "EtOH", "note": "0.7 per nm²; O bonded to the surface's Zn at 2.01 Å, hydrogen-bonded; counted from a metastable form of the clean slab; its class is unchecked against measurements", "r²SCAN+rVV10": -1.13, "rev-vdW-DF2": -0.93, "RPBE-D3": -0.89, "HSE06-D3": -0.98, "ωB97M-V": -1.03}, {"member": "iPrOH", "note": "0.7 per nm²; O bonded to the surface's Zn at 1.98 Å, hydrogen-bonded, with 1 Zn–O bond of the slab opened; counted from a metastable form of the clean slab; its class is unchecked against measurements", "r²SCAN+rVV10": -1.23, "rev-vdW-DF2": -1.12, "RPBE-D3": -1.06, "HSE06-D3": -1.15, "ωB97M-V": -1.22}], "agreement": {"margin": 0.05, "all methods": {"on_each_member's_sign": {"agree": 4, "disagree": 0}, "on_each_pair's_order": {"agree": 6, "disagree": 0}}, "rev-vdW-DF2 against r²SCAN+rVV10": {"on_each_member's_sign": {"agree": 4, "disagree": 0}, "on_each_pair's_order": {"agree": 6, "disagree": 0}, "mean_difference": 0.167, "mean_absolute_difference_as_percent_of_the_mean_size": 15.6, "mean_absolute_difference_in_changes_between_members_as_percent_of_their_mean_size": 23.9}, "RPBE-D3 against r²SCAN+rVV10": {"on_each_member's_sign": {"agree": 4, "disagree": 0}, "on_each_pair's_order": {"agree": 6, "disagree": 0}, "mean_difference": 0.217, "mean_absolute_difference_as_percent_of_the_mean_size": 20.3, "mean_absolute_difference_in_changes_between_members_as_percent_of_their_mean_size": 20.4}, "HSE06-D3 against r²SCAN+rVV10": {"on_each_member's_sign": {"agree": 4, "disagree": 0}, "on_each_pair's_order": {"agree": 6, "disagree": 0}, "mean_difference": 0.133, "mean_absolute_difference_as_percent_of_the_mean_size": 12.4, "mean_absolute_difference_in_changes_between_members_as_percent_of_their_mean_size": 18.6}, "ωB97M-V against r²SCAN+rVV10": {"on_each_member's_sign": {"agree": 4, "disagree": 0}, "on_each_pair's_order": {"agree": 6, "disagree": 0}, "mean_difference": 0.085, "mean_absolute_difference_as_percent_of_the_mean_size": 7.9, "mean_absolute_difference_in_changes_between_members_as_percent_of_their_mean_size": 31.9}}}]}